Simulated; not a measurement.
{"material": "P4mm BaTiO₃(110) on P31c Si₃N₄(10-10)", "family": "junctions of semiconductors and insulators", "design": {"substrate": "Si3N4 P31c", "film": "BaTiO3", "fit": 1}, "method": "One abrupt interface between two stoichiometric slabs in vacuum, at 0 K, with the film strained to the substrate. Indices are on the axes of each space group's standard setting. Each crystal was relaxed beforehand in r²SCAN+rVV10 in VASP. The learned potential PET-MAD ranked its faces and endings, and with D3 chose the arrangement, and but for magnetic metals and some other magnets set the film's thinning and inner displacements and each slab's far face, which DFT holds as they are. r²SCAN+rVV10 in our DFT code (PAW, 480 eV, dipole correction) relaxed up to 6 Å on each side of the interface, and the same atoms of each slab alone, for up to three pairs of endings. The values are those of the pair with the highest work of separation less the cost of its two cuts, which is the potential's less what the bare slabs gain in DFT. Band edges are those of the unstrained bulk crystals in HSE06, plus any spin–orbit shift from r²SCAN in VASP, lined up by the atoms' potentials in each slab's middle, and followed to the interface along any field there.", "check_against_measurements": {"summary": "The valence offsets were compared with published measurements on 103 pairs, whatever face was measured, and the conduction offsets on 40, many of them derived from measured gaps. They were 0.91 and 0.93 eV off (root mean square). Half of the valence offsets were within 0.38 eV, but 19 missed by over 1 eV, and the worst by 3.9 eV. Sorted afterwards, those with a face that is said to be made neutral by a partly filled plane, or with a warning of a field, did no better than predicting no change, and those with a gap of over 6 eV were about 1.2 eV off. The work and the dipole are unchecked. About a fifth of the library was added after this comparison: most of its magnets, ordered alloys and semimetals, every crystal of over 24 atoms, and those with Pr, Nd or a noble gas.", "properties": {"valence offset": {"bar": "missed, with a mean error in a change of 0.92 eV, against a bar of 0.35 and 1.76 for predicting no change", "least_change_taken_as_resolved": "0.95 eV"}, "conduction offset": {"bar": "missed, with a mean error in a change of 0.70 eV, against a bar of 0.35 and 1.42 for predicting no change", "least_change_taken_as_resolved": "0.95 eV"}}}, "warnings": ["Only those faces of Si₃N₄ that have small cells were tried, so it may have one of lower energy.", "Nothing tests how far the two crystals would react in time, or whether this interface could be grown. Other faces, endings or oxygen contents can give very different values."], "caution": "Some of these results are doubtful; see the notes after them.", "substrate": {"formula": "Si3N4", "space_group": "P31c", "lattice_lengths_A": [7.744, 7.744, 5.614], "face": "(10-10)", "cells_in_the_ending": 1, "outer_planes_before_relaxing": "N₂, Si₂N at 0.5 Å, Si at 1.1 Å, Si at 1.7 Å (the cut goes through a plane of N₄, and leaves it partly filled, with N₂)", "on_the_relaxed_bare_face": "each element's outermost atom lies at a depth of 0.0 Å for N and 0.7 Å for Si", "hse06_gap_eV": 6.14, "r2scan_rvv10_gap_without_spin_orbit_coupling_eV": 5.31, "spin_orbit_coupling_included": false, "bare_ionisation_energy_eV": 8.44, "bare_electron_affinity_eV": 2.3}, "film": {"formula": "BaTiO3", "space_group": "P4mm", "lattice_lengths_A": [3.976, 3.976, 4.038], "face": "(110)", "cells_in_the_ending": 1, "outer_planes_before_relaxing": "O, BaTiO at 1.4 Å, O₂ at 2.8 Å (the cut goes through a plane of O₂, and leaves it partly filled, with O)", "on_the_relaxed_bare_face": "each element's outermost atom lies at a depth of 0.0 Å for O, 1.1 Å for Ba and 1.2 Å for Ti", "note": "The lattice lengths are the unstrained crystal's, and the bare levels the strained film's.", "hse06_gap_eV": 3.28, "r2scan_rvv10_gap_without_spin_orbit_coupling_eV": 2.21, "spin_orbit_coupling_included": true, "bare_ionisation_energy_eV": 7.01, "bare_electron_affinity_eV": 3.73}, "fit": "2 cells of BaTiO₃(110) on 1 of Si₃N₄(10-10), with [1-10] along [0001], in 43.5 Å² and 154 atoms; the film is strained by −0.2% and −4.1% in the plane and +2.4% along its normal", "values": {"valence_offset_eV": -1.79, "conduction_offset_eV": -4.65, "work_of_separation_J_per_m2": 2.75, "shortest_distance_across_A": 1.67, "interface_dipole_eV": -3.22, "alignment": "staggered (type II), with the lower conduction edge in BaTiO₃ and the higher valence edge in Si₃N₄"}, "standard_errors": {}, "definitions": {"valence_offset_eV": "The film's valence edge less the substrate's.", "conduction_offset_eV": "The film's conduction edge less the substrate's.", "work_of_separation_J_per_m2": "The energy to part the interface into two relaxed slabs, with the film still strained.", "shortest_distance_across_A": "The shortest distance between an atom of the substrate and one of the film.", "interface_dipole_eV": "How far joining raises the film's levels against the substrate's, from where a common vacuum level puts them."}, "search": ["the learned potential PET-MAD, with D3's dispersion, relaxed 32 placings of 2 pairs of endings, and has a work of separation of 2.84 J/m² for this one", "Si₃N₄ ends, before relaxing and in one cell of its face, in N₂, Si₂N at 0.5 Å, Si at 1.1 Å, Si at 1.7 Å (the cut goes through a plane of N₄, and leaves it partly filled, with N₂)", "BaTiO₃ ends, before relaxing and in one cell of its face, in O, BaTiO at 1.4 Å, O₂ at 2.8 Å (the cut goes through a plane of O₂, and leaves it partly filled, with O)"], "other_endings": ["in the same DFT with Si₃N₄ ending in Si, SiN at 0.7 Å, N₄ at 1.2 Å, Si at 1.7 Å (the cut goes through a plane of Si₂, and leaves it partly filled, with Si), which ranks 0.35 J/m² behind: valence offset −2.67 eV, conduction offset −5.53 eV, dipole −3.71 eV and work of separation 2.12 J/m², with a bare ionisation energy of 8.05 eV for Si₃N₄ and O–Si nearest across (its joined cell's furthest atom, of Ba, moved 2.20 Å; less sure, for a field in a slab, charge in r²SCAN's own bands, states deep in a bare slab's gap, a rearranged joined cell, a rearranged bare slab and the start of a reaction or of mixing)"], "bonding": "shortest distance across 1.67 Å (O–Si, the film's atom first); contacts within 1.17 times their covalent radii and 0.7 Å of both atoms' shortest: O–Si 6.9 per nm² at 1.67–1.74 Å, Ti–N 4.6 per nm² at 1.94–2.10 Å, Ba–N 2.3 per nm² at 2.43 Å, Ba–Si 2.3 per nm² at 3.41 Å", "structure": {"cell_A": [[5.614, 0.0, 0.0], [0.0, 7.744, 0.0], [0.0, 0.0, 53.76]], "symbols": "N N N Si Si Si Si N N N N N Si Si Si Si N N N N N Si Si Si Si N N N N N N Si Si Si Si N N N N N Si Si Si Si N N N N N Si Si Si Si N N N N N N Si Si Si Si N N N N N Si Si Si Si N N N N N Si Si Si Si N N N O Ba Ti O O O Ba Ti O O O Ba Ti O O O Ba Ti O O O Ba Ti O O O Ba Ti O O O Ba Ti O O O Ba Ti O O O Ba Ti O O O Ba Ti O O O Ba Ti O O O Ba Ti O O O Ba Ti O O O Ba Ti O O", "substrate_atoms": 84, "positions_from_the_learned_potential_A": [[2.78, 3.97, 7.19], [0.84, 6.24, 6.61], [1.52, 1.29, 6.79], [0.68, 0.01, 7.3], [1.84, 5.33, 7.49], [1.75, 2.57, 7.8], [4.16, 3.57, 8.46], [0.14, 2.8, 8.69], [3.02, 2.41, 9.0], [5.45, 0.0, 8.84], [1.54, 5.55, 9.16], [4.27, 5.07, 9.36], [5.6, 6.18, 9.62], [5.58, 1.43, 9.89], [2.8, 5.23, 10.28], [2.79, 2.24, 10.65], [1.44, 1.18, 10.86], [4.35, 1.65, 11.15], [2.49, 3.85, 11.25], [0.18, 6.54, 11.3], [2.99, 6.52, 11.4], [1.59, 7.45, 11.76], [4.45, 6.43, 12.35], [4.45, 1.63, 12.89], [2.81, 4.09, 12.92], [4.34, 4.9, 13.16], [3.02, 2.45, 13.45], [1.64, 7.74, 13.47], [4.45, 7.74, 13.47], [0.22, 2.45, 13.49], [1.53, 4.9, 13.77], [5.61, 4.09, 14.02], [1.64, 1.63, 14.05], [1.64, 6.43, 14.59], [4.45, 7.43, 15.17], [0.22, 6.5, 15.58], [3.02, 6.54, 15.6], [5.3, 3.87, 15.7], [1.53, 1.69, 15.78], [4.34, 1.16, 16.08], [5.61, 2.3, 16.35], [5.61, 5.22, 16.74], [2.81, 1.35, 16.9], [2.81, 6.17, 17.29], [1.53, 5.03, 17.56], [4.34, 5.56, 17.86], [2.49, 7.74, 17.94], [0.22, 2.66, 18.04], [3.02, 2.63, 18.06], [1.64, 3.56, 18.48], [4.45, 2.56, 19.05], [4.45, 5.5, 19.6], [2.81, 0.22, 19.63], [4.34, 1.03, 19.87], [3.02, 6.32, 20.15], [1.64, 3.87, 20.17], [4.45, 3.87, 20.17], [0.22, 6.32, 20.2], [1.53, 1.03, 20.48], [5.61, 0.22, 20.72], [1.64, 5.5, 20.75], [1.68, 2.55, 21.31], [4.45, 3.55, 21.88], [0.25, 2.64, 22.27], [3.06, 2.61, 22.32], [5.27, 0.01, 22.41], [1.51, 5.61, 22.46], [4.32, 5.05, 22.76], [5.59, 6.19, 23.07], [0.05, 1.35, 23.41], [2.78, 5.27, 23.56], [2.84, 2.28, 24.07], [1.55, 1.1, 24.24], [4.46, 1.75, 24.55], [2.42, 3.9, 24.5], [0.15, 6.5, 24.78], [2.96, 6.5, 24.78], [1.57, 7.41, 25.22], [4.36, 6.36, 25.8], [4.34, 1.6, 26.27], [2.78, 3.96, 26.14], [4.16, 4.87, 26.68], [2.87, 2.33, 26.44], [4.34, 7.72, 26.86], [1.15, 0.27, 47.15], [2.54, 6.08, 46.08], [5.56, 0.27, 45.9], [5.15, 2.2, 46.01], [3.81, 0.27, 44.54], [1.07, 0.27, 44.48], [5.35, 6.08, 43.05], [2.64, 0.27, 43.11], [2.46, 2.2, 43.09], [1.06, 0.27, 41.61], [3.87, 0.27, 41.69], [2.56, 6.08, 40.21], [5.44, 0.28, 40.21], [5.25, 2.2, 40.21], [3.87, 0.27, 38.73], [1.06, 0.27, 38.81], [5.36, 6.08, 37.33], [2.64, 0.28, 37.33], [2.45, 2.2, 37.33], [1.06, 0.27, 35.85], [3.87, 0.27, 35.93], [2.56, 6.08, 34.45], [5.44, 0.28, 34.45], [5.25, 2.2, 34.45], [3.86, 0.24, 32.98], [1.03, 0.26, 33.0], [5.38, 6.07, 31.42], [2.64, 0.27, 31.63], [2.42, 2.21, 31.65], [1.02, 0.43, 29.83], [3.83, 0.3, 30.25], [2.76, 6.11, 28.8], [0.16, 0.07, 28.18], [5.36, 2.22, 27.53], [1.46, 7.62, 26.87], [1.15, 4.14, 47.15], [2.54, 2.21, 46.08], [5.56, 4.14, 45.9], [5.15, 6.08, 46.01], [3.81, 4.14, 44.54], [1.07, 4.14, 44.48], [5.35, 2.2, 43.05], [2.64, 4.14, 43.11], [2.46, 6.07, 43.09], [1.06, 4.14, 41.61], [3.87, 4.14, 41.69], [2.56, 2.21, 40.21], [5.44, 4.15, 40.21], [5.25, 6.07, 40.21], [3.87, 4.14, 38.73], [1.06, 4.14, 38.81], [5.36, 2.21, 37.33], [2.64, 4.15, 37.33], [2.45, 6.07, 37.33], [1.06, 4.14, 35.85], [3.87, 4.14, 35.93], [2.56, 2.21, 34.45], [5.44, 4.15, 34.45], [5.25, 6.07, 34.45], [3.89, 4.17, 32.98], [1.04, 4.15, 33.0], [5.36, 2.2, 31.5], [2.65, 4.14, 31.67], [2.38, 6.07, 31.52], [0.84, 3.9, 29.67], [3.73, 4.12, 30.21], [2.64, 2.18, 28.89], [0.04, 4.21, 28.04], [5.5, 6.08, 28.64], [1.49, 4.52, 27.04]], "relaxed_positions_A": [[2.78, 3.97, 7.19], [0.84, 6.24, 6.61], [1.52, 1.29, 6.79], [0.68, 0.01, 7.3], [1.84, 5.33, 7.49], [1.75, 2.57, 7.8], [4.16, 3.57, 8.46], [0.14, 2.8, 8.69], [3.02, 2.41, 9.0], [5.45, 0.0, 8.84], [1.54, 5.55, 9.16], [4.27, 5.07, 9.36], [5.6, 6.18, 9.62], [5.58, 1.43, 9.89], [2.8, 5.23, 10.28], [2.79, 2.24, 10.65], [1.44, 1.18, 10.86], [4.35, 1.65, 11.15], [2.49, 3.85, 11.25], [0.18, 6.54, 11.3], [2.99, 6.52, 11.4], [1.59, 7.45, 11.76], [4.45, 6.43, 12.35], [4.45, 1.63, 12.89], [2.81, 4.09, 12.92], [4.34, 4.9, 13.16], [3.02, 2.45, 13.45], [1.64, 7.74, 13.47], [4.45, 7.74, 13.47], [0.22, 2.45, 13.49], [1.53, 4.9, 13.77], [5.61, 4.09, 14.02], [1.64, 1.63, 14.05], [1.64, 6.43, 14.59], [4.45, 7.43, 15.17], [0.22, 6.5, 15.58], [3.02, 6.54, 15.6], [5.3, 3.87, 15.7], [1.53, 1.69, 15.78], [4.34, 1.16, 16.08], [5.61, 2.3, 16.35], [5.61, 5.22, 16.74], [2.81, 1.35, 16.9], [2.81, 6.17, 17.29], [1.53, 5.03, 17.56], [4.34, 5.56, 17.86], [2.49, 7.74, 17.94], [0.22, 2.66, 18.04], [3.02, 2.63, 18.06], [1.64, 3.56, 18.48], [4.45, 2.56, 19.05], [4.45, 5.5, 19.6], [2.81, 0.22, 19.63], [4.34, 1.03, 19.87], [3.02, 6.32, 20.15], [1.64, 3.87, 20.17], [4.45, 3.87, 20.17], [0.22, 6.32, 20.2], [1.53, 1.03, 20.48], [5.61, 0.22, 20.72], [1.64, 5.5, 20.75], [1.67, 2.55, 21.3], [4.46, 3.55, 21.88], [0.25, 2.64, 22.29], [3.06, 2.61, 22.32], [5.29, 0.01, 22.42], [1.51, 5.6, 22.48], [4.33, 5.04, 22.78], [5.59, 6.18, 23.07], [0.05, 1.36, 23.43], [2.79, 5.26, 23.57], [2.84, 2.27, 24.04], [1.56, 1.11, 24.27], [4.45, 1.74, 24.58], [2.45, 3.89, 24.53], [0.16, 6.49, 24.79], [2.97, 6.49, 24.8], [1.58, 7.41, 25.23], [4.37, 6.36, 25.81], [4.34, 1.61, 26.3], [2.79, 3.95, 26.18], [4.16, 4.87, 26.71], [2.88, 2.34, 26.53], [4.35, 7.73, 26.88], [1.09, 0.28, 47.18], [2.48, 6.09, 46.11], [5.5, 0.28, 45.92], [5.09, 2.21, 46.03], [3.75, 0.28, 44.57], [1.01, 0.28, 44.5], [5.29, 6.09, 43.07], [2.58, 0.28, 43.13], [2.4, 2.21, 43.12], [1.0, 0.28, 41.63], [3.81, 0.28, 41.71], [2.5, 6.09, 40.23], [5.39, 0.29, 40.23], [5.19, 2.21, 40.23], [3.81, 0.28, 38.75], [1.0, 0.28, 38.83], [5.3, 6.09, 37.35], [2.58, 0.29, 37.35], [2.39, 2.21, 37.35], [1.0, 0.28, 35.87], [3.81, 0.28, 35.95], [2.5, 6.09, 34.47], [5.39, 0.29, 34.47], [5.19, 2.21, 34.47], [3.8, 0.25, 33.03], [0.98, 0.27, 33.05], [5.34, 6.08, 31.42], [2.59, 0.28, 31.66], [2.38, 2.22, 31.71], [1.01, 0.43, 29.89], [3.8, 0.31, 30.3], [2.76, 6.12, 28.81], [0.17, 0.08, 28.18], [5.37, 2.22, 27.56], [1.48, 7.61, 26.9], [1.09, 4.15, 47.18], [2.48, 2.22, 46.11], [5.5, 4.15, 45.92], [5.09, 6.09, 46.03], [3.75, 4.15, 44.57], [1.01, 4.15, 44.5], [5.29, 2.21, 43.07], [2.58, 4.15, 43.13], [2.4, 6.08, 43.12], [1.0, 4.15, 41.63], [3.81, 4.15, 41.71], [2.5, 2.22, 40.23], [5.39, 4.16, 40.23], [5.19, 6.08, 40.23], [3.81, 4.15, 38.75], [1.0, 4.15, 38.83], [5.3, 2.22, 37.35], [2.58, 4.16, 37.35], [2.39, 6.08, 37.35], [1.0, 4.15, 35.87], [3.81, 4.15, 35.95], [2.5, 2.22, 34.47], [5.39, 4.16, 34.47], [5.19, 6.08, 34.47], [3.84, 4.18, 33.03], [0.99, 4.16, 33.04], [5.32, 2.21, 31.52], [2.6, 4.15, 31.71], [2.34, 6.08, 31.57], [0.79, 3.9, 29.71], [3.69, 4.13, 30.26], [2.6, 2.19, 28.94], [0.03, 4.23, 28.05], [5.52, 6.09, 28.66], [1.51, 4.53, 27.08]], "largest_force_eV_per_A": 0.036}, "notes_on_the_results": {"warnings": ["Si₃N₄'s bare levels, and so the dipole, are those of its partly filled plane, and may be far from a real surface's. So may the line-up, where the crystals hardly bond.", "In the slab of BaTiO₃, the elements' potentials have shifted from the bulk's by amounts that differ by 0.36 eV, and their mean places its edges.", "BaTiO₃'s bare levels, and so the dipole, are those of its partly filled plane, and may be far from a real surface's. So may the line-up, where the crystals hardly bond.", "Alone, the slab of Si₃N₄ has rearranged, moving an atom of N by 1.2 Å. Its bare levels are that slab's, and the work is measured against it."]}, "run_times": ["structure search with the learned potential PET-MAD and D3 (154 atoms): 862 s on 16 vCPUs (AMD EPYC).", "r²SCAN+rVV10 potentials and edges of a bulk crystal in our DFT code, 2 runs (5 to 28 atoms): 7 to 8 s each on 16 vCPUs (AMD EPYC, Intel Xeon).", "HSE06 band edges of a bulk crystal in our DFT code, 2 runs (5 to 28 atoms): 12 to 14 s each on 16 vCPUs (AMD EPYC, Intel Xeon).", "r²SCAN+rVV10 relaxation of a slab in our DFT code, 5 runs (70 to 154 atoms): 47 to 502 s each on 16 vCPUs (AMD EPYC).", "r²SCAN+rVV10 single point of a slab in our DFT code, 5 runs (70 to 154 atoms): 43 to 202 s each on 16 vCPUs (AMD EPYC, Intel Xeon)."]}